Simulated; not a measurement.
{"reaction": "MoO2F2 + Al(N(CH3)2)3 → MoO2(N(CH3)2)F + Al(N(CH3)2)2F", "what": "Exchange of ligands in the gas: F on Mo changes places with N(CH3)2 on the Al of Al(N(CH3)2)3.", "about": "One reaction of two uncharged molecules in the gas. The first is a precursor for atomic layer or chemical vapour deposition, a fragment of one or the product of its earlier exchanges, and the other a co-reactant, etchant, by-product or radical that it may meet. Such reactions run where doses overlap, and are only analogues of those on a surface. The reaction was listed by rule, so the same pair may react faster in another way, and its molecules may never have been made. Each is taken as a monomer, though some, such as BH3 and many of Al's, dimerise. Formulas show which atoms are joined, and no multiple bonds.", "method": {"program": "PySCF 2.15.1, in Gaussian basis sets with density fitting. Elements beyond Kr have scalar-relativistic core potentials, and lighter ones no relativity.", "search": "The learned potential OrbMol-v2 searched each molecule's shapes, conformers and spins. It sought the path from random guesses with the bonds half made, and by drawing the free molecules together, and followed each saddle down on both sides. Isomers of one complex are taken to interconvert freely.", "structures": "The lowest few forms of each molecule and the lowest path's saddles were relaxed in ωB97X-D3(BJ), in def2-TZVP with def2-SVP on C and H. So were that path's intermediates, and the reactants' complex and the deepest one where the potential binds them by over 34 kJ/mol, in one whole spin. That functional also gave the harmonic vibrations (by finite differences), the dipoles, the Mayer bond orders and the Hirshfeld charges, whose free atoms are spherical, spin-restricted Hartree–Fock ones.", "energies": "Single points on those structures in def2-TZVPD, with no counterpoise correction. ωB97M-V is the main method, and each molecule has the spin that is lowest in it. Open shells are unrestricted, and so is a singlet saddle, pair's complex or molecule with a partly filled d shell, where ωB97X-D3(BJ) finds that lower. Those states were tested for stability only in that functional, from which the others start. The d⁰ molecules of Cr, Ru and Os were tested too, unless a doubt says otherwise, but are taken as open shells only where all four functionals prefer that by 8 kJ/mol or more, since exact exchange favours it. Other singlet molecules are restricted and untested. r²SCAN has no exact exchange, and usually puts barriers too low. Spin–orbit coupling is left out, but for the levels of free O, OH and halogen atoms, which are from separate first-order PBE0 runs in our DFT code.", "thermal_terms": "Ideal gases at 1 bar, of rigid rotors with unscaled harmonic vibrations, each in one conformer. The entropy of modes under about 100 cm⁻¹ is damped by Grimme's formula. All the methods share these terms.", "rates": "Transition-state theory from the free reactants over each saddle, with Eckart's tunnelling. That is in series with their meeting, as hard spheres 5 Å across, and with the products' parting, by detailed balance with such a meeting (or for a single product, with its falling apart at kT/h). They're forward rates, in the limit of high pressure, with any complex in a steady state. An error of 10 kJ/mol changes one eightfold at 300 °C. The shared entropies' error can be tenfold too, and isn't in the spread."}, "known_errors": ["Against measurements on small molecules, ωB97M-V missed three of our five marks. Its reaction enthalpies are off by 7 kJ/mol on average (8%) in 27 cases with no transition metal, which passed, and by 20 (24%) in 14 with one, which missed. Its 16 rates of abstraction are off threefold on average, which passed. Its 12 other rates are off twentyfold, and their changes between like cases by 106%, which missed. The worst are its only two of transition metals: Ti(NMe2)4 with NH3 is ten million times too slow, for no known reason, and Fe(CO)4 with H2, which changes spin, 20,000 times too fast. Its 20 activation energies are off by 7 kJ/mol (42%), which missed. In that order CCSD(T), which lacks that Ti case, is off by 6%, 16%, elevenfold, eightfold and 21%. Four more cases have no calculated rate. Nearly all the rates are of silanes and germanes, and none is of Mo, W, Ru, Rh or Ir, nor of an exchange between centres, a silylation, an addition to an oxo or a transfer of O.", "In 47 random cases with a rate, most of them small, a separate search from other random starts gave one over ten times higher in 1 (2%), by 300,000 times, and over ten times lower in 2.", "DFT refines only the potential's lowest saddle for a stage, unless that fails. "], "molecules": {"MoO2F2": {"spin": "singlet", "reacting_bonds": ["Mo–F 1.84 Å, order 0.82"], "charges_e": ["Mo +1.10"], "dipole_D": 0.82, "symmetry_number": 2}, "Al(N(CH3)2)3": {"spin": "singlet", "reacting_bonds": ["Al–N 1.78 Å, order 1.11"], "charges_e": ["Al +0.58"], "dipole_D": 0.0, "symmetry_number": 6}, "MoO2(N(CH3)2)F": {"spin": "singlet", "reacting_bonds": ["Mo–N 1.90 Å, order 1.02"], "charges_e": ["Mo +0.97"], "dipole_D": 4.81, "symmetry_number": 1}, "Al(N(CH3)2)2F": {"spin": "singlet", "reacting_bonds": ["Al–F 1.66 Å, order 1.05"], "charges_e": ["Al +0.64"], "dipole_D": 2.02, "symmetry_number": 2}}, "reaction_enthalpy_at_298_K_kJ_mol": {"ωB97M-V": -84.7, "PW6B95-D3(BJ)": -90.9, "PBE0-D3(BJ)": -90.6, "r²SCAN-D4": -87.3, "range": "6.2 kJ/mol, 7% of their mean size", "signs": "agree"}, "of_which_zero_point_kJ_mol": 0.9, "reaction_entropy_at_298_K_J_mol_K": 24.4, "ωB97M-V_reaction_free_energy_at_1_bar_kJ_mol": {"100 °C": -93.7, "200 °C": -96.0, "300 °C": -98.3, "400 °C": -100.6}, "paths": [{"whole_spin": "singlet", "tries": 100, "path": "The lowest found. A lower one may exist.", "stages": [{"no_barrier": "On the potential the free reactants can fall together into an intermediate with both the old and the new bonds with no barrier. ωB97X-D3(BJ) single points at 22 places on that approach, from +4 to -201 kJ/mol over those molecules in their lowest spins, show none over 4 kJ/mol, though one between two of them wouldn't show, and that functional and basis tend to bind more than ωB97M-V does."}, {"no_barrier": "On the potential the free products can fall together into an intermediate with both the old and the new bonds with no barrier. ωB97X-D3(BJ) single points at 18 places on that approach, from +4 to -104 kJ/mol over those molecules in their lowest spins, show none over 4 kJ/mol, though one between two of them wouldn't show, and that functional and basis tend to bind more than ωB97M-V does."}], "lowest_complexes_found": [{"what": "the products' complex", "enthalpy_over_the_free_reactants_at_298_K_kJ_mol": {"ωB97M-V": -265.8, "PW6B95-D3(BJ)": -271.6, "PBE0-D3(BJ)": -267.3, "r²SCAN-D4": -267.0, "range": "5.8 kJ/mol, 2% of their mean size", "signs": "agree"}, "entropy_at_298_K_J_mol_K": -178.3, "parting": ["Mo–F 4.34 Å, order 0.00", "Al–N 3.77 Å, order 0.00"], "forming": ["Mo–N 1.91 Å, order 1.07", "Al–F 1.67 Å, order 1.08"], "other_bonds_between_the_two": ["Mo–N 2.10 Å, order 0.64", "F–Al 1.72 Å, order 0.81"], "charge_on_the_first_reactants_atoms_e": -0.35}, {"what": "an intermediate with both the old and the new bonds", "enthalpy_over_the_free_reactants_at_298_K_kJ_mol": {"ωB97M-V": -178.6, "PW6B95-D3(BJ)": -177.8, "PBE0-D3(BJ)": -176.5, "r²SCAN-D4": -178.1, "range": "2.1 kJ/mol, 1% of their mean size", "signs": "agree"}, "entropy_at_298_K_J_mol_K": -184.9, "parting": ["Mo–F 2.21 Å, order 0.29", "Al–N 1.99 Å, order 0.53"], "forming": ["Mo–N 2.08 Å, order 0.70", "Al–F 1.77 Å, order 0.67"], "charge_on_the_first_reactants_atoms_e": -0.13}, {"what": "the reactants' complex", "enthalpy_over_the_free_reactants_at_298_K_kJ_mol": {"ωB97M-V": -154.2, "PW6B95-D3(BJ)": -156.7, "PBE0-D3(BJ)": -156.7, "r²SCAN-D4": -163.4, "range": "9.2 kJ/mol, 6% of their mean size", "signs": "agree"}, "entropy_at_298_K_J_mol_K": -191.1, "parting": ["Mo–F 1.88 Å, order 0.83", "Al–N 1.97 Å, order 0.54"], "forming": ["Mo–N 2.14 Å, order 0.68", "Al–F 4.18 Å, order 0.00"], "other_bonds_between_the_two": ["O–Al 1.86 Å, order 0.65"], "charge_on_the_first_reactants_atoms_e": -0.08}]}], "rates": {"no_saddle": "The methods enter only by the reaction's free energy, so their agreement says nothing of the rate's error.", "°C": [100, 200, 300, 400], "log10_rate_constant_cm3_per_molecule_and_s": {"hard spheres": [-9.6, -9.6, -9.5, -9.5]}, "ωB97M-V_log10_chance_per_collision": [0.0, 0.0, 0.0, 0.0], "ωB97M-V_limited_at_300_°C_by": "the reactants' meeting, so this is only a ceiling, and the need to line up can make the real rate far lower"}, "doubts": ["Some of these results are doubtful; see the notes after them."], "notes_on_the_results": {"doubts": ["At 100 °C and 1 bar a complex's free energy in ωB97M-V is 105 kJ/mol under both the free reactants' and the products'. So once collisions have cooled it the pair can be held there, and the products may come far more slowly than this rate, which counts only free reactants."]}, "run_times": ["search over shapes, conformers and spins, with the learned potential OrbMol-v2, 3 runs (5 to 20 atoms): 14 to 49 s each on 4 vCPUs (AMD EPYC, Intel Xeon).", "ωB97X-D3(BJ) relaxations and vibrations, and single points in four functionals, in PySCF, 3 runs (5 to 20 atoms): 117 to 693 s each on 8 vCPUs (AMD EPYC).", "search over shapes, conformers and spins, with the learned potential OrbMol-v2 (28 atoms): 123 s on 16 vCPUs (AMD EPYC).", "ωB97X-D3(BJ) relaxations and vibrations, and single points in four functionals, in PySCF (28 atoms): 1,302 s on 16 vCPUs (AMD EPYC).", "search for a reaction's path, with the learned potential OrbMol-v2 (33 atoms): 1,673 s on 16 vCPUs (AMD EPYC).", "ωB97X-D3(BJ) single points along a path, in PySCF, 2 runs (33 atoms): 630 to 1,773 s each on 32 vCPUs (AMD EPYC, Intel Xeon).", "ωB97X-D3(BJ) relaxation of a complex, its vibrations, and single points in four functionals, in PySCF, 3 runs (33 atoms): 3,594 to 6,290 s each on 32 vCPUs (AMD EPYC, Intel Xeon)."]}